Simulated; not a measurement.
{"material": "Fm-3m Mg₂Si(110) on F-43m GaN(110)", "family": "junctions of semiconductors and insulators", "design": {"substrate": "GaN F-43m", "film": "Mg2Si", "fit": 1}, "method": "One abrupt interface between two stoichiometric slabs in vacuum, at 0 K, with the film strained to the substrate. Each crystal was relaxed beforehand in r²SCAN+rVV10 in VASP. The learned potential PET-MAD ranked its faces and endings, and with D3 chose the arrangement, and but for a ferromagnet set the film's thinning and inner displacements and each slab's far face, which DFT holds as they are. r²SCAN+rVV10 in our DFT code (PAW, 480 eV, dipole correction) relaxed up to 6 Å on each side of the interface, and the same atoms of each slab alone, for up to three pairs of endings. The values are those of the pair with the highest work of separation less what its two cuts cost in the potential. Band edges are those of the unstrained bulk crystals in HSE06, plus any spin–orbit shift from r²SCAN in VASP, lined up by the atoms' potentials in each slab's middle, and followed to the interface along any field there.", "check_against_measurements": {"summary": "The valence offsets were compared with published measurements on 103 pairs, whatever face was measured, and the conduction offsets on 40, many of them derived from measured gaps. They were 0.91 and 0.93 eV off (root mean square). Half of the valence offsets were within 0.38 eV, but 19 missed by over 1 eV, and the worst by 3.9 eV. Sorted afterwards, those with a face that is said to be made neutral by a partly filled plane, or with a warning of a field, did no better than predicting no change, and those with a gap of over 6 eV were about 1.2 eV off. The work and the dipole are unchecked. About a fifth of the library was added after this comparison: most of its magnets, ordered alloys and semimetals, every crystal of over 24 atoms, and those with Pr, Nd or a noble gas.", "properties": {"valence offset": {"bar": "missed, with a mean error in a change of 0.92 eV, against a bar of 0.35 and 1.76 for predicting no change", "least_change_taken_as_resolved": "0.95 eV"}, "conduction offset": {"bar": "missed, with a mean error in a change of 0.70 eV, against a bar of 0.35 and 1.42 for predicting no change", "least_change_taken_as_resolved": "0.95 eV"}}}, "known_limit": "Our DFT code often warns that a k-mesh, which is shifted off Γ, lacks the crystal's symmetry. For 107 bulk crystals with that warning, the HSE06 gaps were within 0.1 eV of VASP's. Its effect on the slabs is untested.", "warnings": ["Nothing tests whether the two crystals would react, or whether this interface could be grown. Other faces, endings or oxygen contents can give very different values."], "substrate": {"formula": "GaN", "space_group": "F-43m", "lattice_lengths_A": [4.497, 4.497, 4.497], "face": "(110)", "cells_in_the_ending": 1, "outer_planes_before_relaxing": "GaN, GaN at 1.6 Å", "hse06_gap_eV": 3.0, "spin_orbit_coupling_included": true, "bare_ionisation_energy_eV": 6.66, "bare_electron_affinity_eV": 3.66}, "film": {"formula": "Mg2Si", "space_group": "Fm-3m", "lattice_lengths_A": [6.322, 6.322, 6.322], "face": "(110)", "cells_in_the_ending": 1, "outer_planes_before_relaxing": "Mg₂Si, Mg₂Si at 2.2 Å", "hse06_gap_eV": 0.54, "spin_orbit_coupling_included": false, "bare_ionisation_energy_eV": 4.24, "bare_electron_affinity_eV": 3.7}, "fit": "1 cell of Mg₂Si(110) on 2 of GaN(110), with [1-10] along [001], in 28.6 Å² and 78 atoms; the film is strained by +0.6% and +0.6% in the plane and −0.2% along its normal", "values": {"valence_offset_eV": 2.26, "conduction_offset_eV": -0.21, "work_of_separation_J_per_m2": 2.22, "shortest_distance_across_A": 2.09, "interface_dipole_eV": -0.17, "alignment": "straddling (type I), with the lower conduction edge in Mg₂Si and the higher valence edge in Mg₂Si"}, "standard_errors": {}, "definitions": {"valence_offset_eV": "The film's valence edge less the substrate's.", "conduction_offset_eV": "The film's conduction edge less the substrate's.", "work_of_separation_J_per_m2": "The energy to part the interface into two relaxed slabs, with the film still strained.", "shortest_distance_across_A": "The shortest distance between an atom of the substrate and one of the film.", "interface_dipole_eV": "How far joining raises the film's levels against the substrate's, from where a common vacuum level puts them."}, "search": ["the learned potential PET-MAD, with D3's dispersion, relaxed 32 placings, and has a work of separation of 2.32 J/m² for this one", "GaN ends, before relaxing and in one cell of its face, in GaN, GaN at 1.6 Å", "Mg₂Si ends, before relaxing and in one cell of its face, in Mg₂Si, Mg₂Si at 2.2 Å"], "other_endings": [], "bonding": "shortest distance across 2.09 Å (Mg–N, the film's atom first); contacts within 1.17 times their covalent radii and 0.7 Å of both atoms' shortest: Mg–N 7.0 per nm² at 2.09 Å, Si–Ga 3.5 per nm² at 2.37 Å", "structure": {"cell_A": [[0.0, 4.497, 0.0], [-6.359, 0.0, 0.0], [0.0, 0.0, 53.76]], "symbols": "Ga N Ga N Ga N Ga N Ga N Ga N Ga N Ga N Ga N Ga N Ga N Ga N Ga N Ga N Ga N Ga N Ga N Ga N Ga N Ga N Ga N Ga N Ga N Ga N Mg Mg Si Mg Mg Si Mg Mg Si Mg Mg Si Mg Mg Si Mg Mg Si Mg Mg Si Mg Mg Si Mg Mg Si Mg Mg Si", "substrate_atoms": 48, "positions_from_the_learned_potential_A": [[-1.59, 2.47, 7.32], [-6.36, 3.36, 7.1], [-3.18, 0.02, 8.65], [-1.59, 1.12, 8.69], [-1.59, 2.26, 10.31], [-3.18, 3.38, 10.28], [-3.18, 0.0, 11.87], [-1.59, 1.12, 11.87], [-1.59, 2.25, 13.46], [-3.18, 3.37, 13.46], [-0.0, 0.0, 15.05], [-1.59, 1.12, 15.05], [-1.59, 2.25, 16.64], [-0.0, 3.37, 16.64], [-3.18, 0.0, 18.23], [-1.59, 1.12, 18.23], [-1.6, 2.25, 19.81], [-3.18, 3.37, 19.83], [-3.18, 0.01, 21.4], [-1.59, 1.13, 21.41], [-1.62, 2.26, 23.0], [-3.18, 3.38, 23.01], [-3.18, 4.49, 24.6], [-1.57, 1.13, 24.58], [-4.77, 2.47, 7.32], [-3.18, 3.36, 7.1], [-6.36, 0.02, 8.65], [-4.77, 1.12, 8.69], [-4.77, 2.26, 10.31], [-6.36, 3.38, 10.28], [0.0, 0.0, 11.87], [-4.77, 1.12, 11.87], [-4.77, 2.25, 13.46], [0.0, 3.37, 13.46], [-3.18, 0.0, 15.05], [-4.77, 1.12, 15.05], [-4.77, 2.25, 16.64], [-3.18, 3.37, 16.64], [0.0, 0.0, 18.23], [-4.77, 1.12, 18.23], [-4.76, 2.25, 19.81], [-0.0, 3.36, 19.81], [-0.0, 0.01, 21.35], [-4.77, 1.13, 21.41], [-4.75, 2.26, 23.0], [-0.0, 3.35, 22.96], [-0.0, 0.18, 24.27], [-4.79, 1.12, 24.58], [-4.9, 3.78, 46.55], [-1.46, 3.77, 46.55], [-0.0, 1.52, 46.66], [-1.56, 1.53, 44.44], [-4.79, 1.53, 44.44], [-3.18, 3.78, 44.46], [-4.76, 3.78, 42.19], [-1.59, 3.78, 42.19], [-6.35, 1.53, 42.19], [-1.59, 1.53, 39.96], [-4.76, 1.53, 39.96], [-3.18, 3.78, 39.96], [-4.76, 3.78, 37.73], [-1.59, 3.78, 37.73], [-6.35, 1.53, 37.73], [-1.59, 1.53, 35.5], [-4.76, 1.53, 35.5], [-3.18, 3.78, 35.5], [-4.76, 3.78, 33.27], [-1.59, 3.78, 33.27], [-6.35, 1.53, 33.27], [-1.59, 1.53, 31.04], [-4.76, 1.53, 31.04], [-3.18, 3.78, 31.09], [-4.81, 3.79, 28.88], [-1.54, 3.79, 28.88], [-6.36, 1.53, 28.81], [-1.67, 1.57, 26.6], [-4.69, 1.57, 26.6], [-3.18, 3.73, 26.88]], "relaxed_positions_A": [[-1.59, 2.47, 7.32], [-6.36, 3.36, 7.1], [-3.18, 0.02, 8.65], [-1.59, 1.12, 8.69], [-1.59, 2.26, 10.31], [-3.18, 3.38, 10.28], [-3.18, 0.0, 11.87], [-1.59, 1.12, 11.87], [-1.59, 2.25, 13.46], [-3.18, 3.37, 13.46], [0.0, 0.0, 15.05], [-1.59, 1.12, 15.05], [-1.59, 2.25, 16.64], [0.0, 3.37, 16.64], [-3.18, 0.0, 18.23], [-1.59, 1.12, 18.23], [-1.6, 2.25, 19.82], [-3.18, 3.38, 19.82], [-3.18, 0.0, 21.42], [-1.59, 1.13, 21.41], [-1.61, 2.25, 23.02], [-3.18, 3.37, 23.0], [-3.18, 4.47, 24.63], [-1.57, 1.12, 24.58], [-4.77, 2.47, 7.32], [-3.18, 3.36, 7.1], [-6.36, 0.02, 8.65], [-4.77, 1.12, 8.69], [-4.77, 2.26, 10.31], [-6.36, 3.38, 10.28], [0.0, 0.0, 11.87], [-4.77, 1.12, 11.87], [-4.77, 2.25, 13.46], [0.0, 3.37, 13.46], [-3.18, 0.0, 15.05], [-4.77, 1.12, 15.05], [-4.77, 2.25, 16.64], [-3.18, 3.37, 16.64], [0.0, 0.0, 18.23], [-4.77, 1.12, 18.23], [-4.76, 2.25, 19.82], [-0.0, 3.36, 19.81], [-0.0, 0.01, 21.36], [-4.77, 1.13, 21.41], [-4.75, 2.25, 23.02], [-0.0, 3.35, 22.95], [-0.0, 0.17, 24.29], [-4.79, 1.12, 24.58], [-4.91, 3.77, 46.6], [-1.46, 3.77, 46.6], [-0.0, 1.52, 46.72], [-1.57, 1.53, 44.49], [-4.79, 1.53, 44.49], [-3.18, 3.77, 44.52], [-4.77, 3.77, 42.25], [-1.59, 3.77, 42.25], [-6.36, 1.53, 42.25], [-1.59, 1.53, 40.02], [-4.77, 1.53, 40.02], [-3.18, 3.77, 40.02], [-4.77, 3.77, 37.79], [-1.59, 3.77, 37.79], [-6.36, 1.53, 37.79], [-1.59, 1.53, 35.56], [-4.77, 1.53, 35.56], [-3.18, 3.77, 35.56], [-4.77, 3.77, 33.33], [-1.59, 3.77, 33.33], [-6.36, 1.53, 33.33], [-1.6, 1.53, 31.09], [-4.76, 1.53, 31.09], [-3.18, 3.77, 31.12], [-4.81, 3.79, 28.92], [-1.54, 3.79, 28.92], [-6.36, 1.53, 28.82], [-1.67, 1.55, 26.63], [-4.69, 1.55, 26.63], [-3.18, 3.71, 26.88]], "largest_force_eV_per_A": 0.033}, "run_times": ["structure search with the learned potential PET-MAD and D3 (78 atoms): 166 s on 16 vCPUs (AMD EPYC).", "r²SCAN+rVV10 potentials and edges of a bulk crystal in our DFT code, 2 runs (2 to 3 atoms): 5 to 6 s each on 16 vCPUs (AMD EPYC).", "HSE06 band edges of a bulk crystal in our DFT code, 2 runs (2 to 3 atoms): 4 to 7 s each on 16 vCPUs (AMD EPYC).", "r²SCAN+rVV10 relaxation of a slab in our DFT code, 3 runs (30 to 78 atoms): 18 to 212 s each on 16 vCPUs (AMD EPYC).", "r²SCAN+rVV10 single point of a slab in our DFT code, 3 runs (30 to 78 atoms): 27 to 202 s each on 16 vCPUs (AMD EPYC, Intel Xeon)."]}